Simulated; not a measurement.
{"formula": "Lu7YO12", "space_group": "I2_12_12_1", "property": "elastic stiffness", "method": {"name": "r²SCAN, from the stresses under strains of about 1% with the atoms relaxed, at 0 K", "program": "dft", "known_error": "In our tests of r²SCAN on semiconductors and insulators without moments, the bulk modulus was typically 6% from the measured one (167 crystals), and the shear modulus 4%, mostly too high (57)."}, "notes": ["The constants are the independent ones, in Voigt's notation, with x along a and y in the plane of a and b.", "The first three moduli are a polycrystal's, as Hill's means of Reuss's and Voigt's bounds, and they give the sound speeds and the Debye temperature. The hydrostatic bulk modulus is a single crystal's, in the limit of zero pressure. The minimum conductivity is Cahill's estimate of what vibrations alone would carry in the same solid fully disordered, at high temperature, and isn't the crystal's.", "An elastically stable crystal can still have unstable vibrations.", "The remaining notes are on the crystal's structure and ground state.", "The gap in r²SCAN is typically 20 to 30% too narrow, by our tests."], "values": {"bulk_modulus_GPa": 161, "shear_modulus_GPa": 73.5, "young_modulus_GPa": 191, "poisson_ratio": 0.3, "elastically_stable": true, "elastic_constants_GPa": {"C11": 244, "C12": 120, "C13": 120, "C22": 244, "C23": 120, "C33": 245, "C44": 81.3, "C55": 81.9, "C66": 82.5}, "density_g_per_cm3": 8.92, "hydrostatic_bulk_modulus_GPa": 161, "bulk_modulus_bounds_GPa": [161, 161], "shear_modulus_bounds_GPa": [72.8, 74.1], "universal_anisotropy_index": 0.09, "bulk_over_shear_modulus": 2.19, "young_moduli_along_x_y_z_GPa": [166, 166, 167], "linear_compressibilities_along_x_y_z_per_TPa": [2.07, 2.07, 2.05], "longitudinal_sound_speed_km_per_s": 5.39, "transverse_sound_speed_km_per_s": 2.87, "mean_sound_speed_km_per_s": 3.21, "debye_temperature_K": 396, "minimum_lattice_thermal_conductivity_W_per_m_K": 1.1}, "structure": {"cell": {"a": 10.386, "b": 10.392, "c": 10.393}, "sites": [["Lu", "4a", 0.2159, 0, 0.25], ["Lu", "4a", 0.718, 0, 0.25], ["Lu", "4b", 0.25, 0.2831, 0], ["Lu", "4b", 0.25, 0.7843, 0], ["Lu", "4c", 0, 0.25, 0.2169], ["Lu", "8d", 0.0008, 0.4998, 0.4985], ["Y", "4c", 0, 0.25, 0.7176], ["O", "8d", 0.0972, 0.1418, 0.3698], ["O", "8d", 0.0993, 0.3604, 0.8722], ["O", "8d", 0.1296, 0.4019, 0.1426], ["O", "8d", 0.1312, 0.0945, 0.6393], ["O", "8d", 0.1413, 0.1302, 0.0976], ["O", "8d", 0.1431, 0.3704, 0.5971]], "relaxed_in": "r²SCAN", "starting_structure": "a guess, made by putting other elements into another crystal's structure, and relaxing or resizing it with learned potentials"}, "ground_state": {"method": "r²SCAN", "program": "dft", "energy_above_hull_meV_per_atom": 2, "magnetic_order": "none"}, "run_times": {"this_property": ["r²SCAN relaxation in a fixed cell for the elastic constants, 7 runs (40 atoms, 32 k-points): from 22 s (1 step) to 50 s (4 steps) on 16 vCPUs (AMD EPYC), summing to 4.9 min."]}}